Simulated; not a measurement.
{"formula": "Ba2AuF6", "space_group": "Cmce", "property": "orbital make-up of the electronic states", "method": {"name": "r²SCAN, with Löwdin's projections of the states", "program": "our DFT code", "known_error": "In our tests on 61 crystals, our DFT code and VASP agreed within 0.05 eV on a centre and 1 point on a share nine times in ten, but another choice of orbitals often changes a share by 10 to 60% of itself, and typically moves a centre by 0.1 eV, or by 0.3 for an early metal's d and 0.7 for a metal's p."}, "notes": ["Our DFT code projects the states on free atoms' orbitals, made orthogonal by Löwdin's method, and our own script averages over energy, so counts and shares are approximate.", "A shell's centre is the mean energy of the middle 80% of its filled states, over all its element's atoms, and its marks are the means around their 10% and 90% points. Its count includes its share of the bonds, so a formally empty shell has one too.", "What a shell has below the lowest energy that is counted, as in the 2s bands of N, O and F, is left out, so its count can be short.", "Energies are from the valence-band top, and states are counted down to −12 eV, or −17 for Ba 5p. A shell may have gaps between its marks, so its centre is a mean and needn't be a level. Weight in a distant band can pull a mark far out, and the centre too.", "The shares of the highest filled and the lowest empty state are means over any states that are degenerate with them. Those within 0.3 eV can differ, since a flatter band nearby can outweigh that state.", "The rest of the states lies in shells that aren't named, such as most elements' outer s, or in no orbital, as between the atoms. Most metals' empty p shells aren't projected on, so their neighbours' counts and shares take in part of that weight.", "The empty d shell of Ba is projected on for the shares, and not for the counts.", "The d shell of Ba is wide enough to take in part of the neighbours' states, so its weight in the filled states can be too high.", "These states are calculated without spin–orbit coupling, which would split Au 5d and Ba 5p.", "The remaining notes are on the crystal's structure and ground state.", "r²SCAN can choose the wrong magnetic order, or give one to a crystal that really has none."], "caution": "The crystal's structure or ground state is in some doubt; see the notes after the results.", "structure": {"cell": {"a": 15.114, "b": 6.602, "c": 6.112}, "sites": [["Ba", "8d", 0.3403, 0, 0], ["Au", "4a", 0, 0, 0], ["F", "8d", 0.137, 0, 0], ["F", "8e", 0.25, 0.2484, 0.25], ["F", "8f", 0, 0.1891, 0.5869]], "relaxed_in": "r²SCAN", "starting_structure": "a guess, made by putting other elements into another crystal's structure, and relaxing or resizing it with learned potentials"}, "values": {"filled_shells": {"Ba 5p": {"electrons_per_atom": 5.9, "centre_eV": -11.18, "lower_mark_eV": -11.4, "upper_mark_eV": -10.2}, "Au 5d": {"electrons_per_atom": 9.2, "centre_eV": -3.08, "lower_mark_eV": -5.9, "upper_mark_eV": -1.3}, "F 2p": {"electrons_per_atom": 5.7, "centre_eV": -3.89, "lower_mark_eV": -5.6, "upper_mark_eV": -2.5}}, "shares_within_0.3_eV_of_the_valence_band_top_percent": {"Au 5d": 51, "F 2p": 45, "Ba 5d": 1, "the rest": 3}, "shares_within_0.3_eV_of_the_conduction_band_bottom_percent": {"Au 5d": 60, "F 2p": 35, "Ba 5d": 1, "the rest": 4}, "shares_of_the_highest_filled_state_percent": {"Au 5d": 50, "F 2p": 47, "Ba 5d": 1, "the rest": 2}, "shares_of_the_lowest_empty_state_percent": {"Au 5d": 60, "F 2p": 31, "Ba 5d": 2, "the rest": 6}, "other_spins_edge_below_the_valence_band_top_eV": 1.43, "other_spins_edge_above_the_conduction_band_bottom_eV": 1.68, "top_and_bottom_have_opposite_spins": true}, "ground_state": {"method": "r²SCAN", "program": "our DFT code", "energy_above_hull_meV_per_atom": 79, "magnetic_order": "ferromagnetic", "kind_of_order_is_decided_in_this_method": false}, "notes_on_the_results": {"notes": ["The highest energy at which Ba 5p holds most of the states is −10.88 eV, and the next band begins 4.00 eV above that.", "The remaining notes are on the crystal's structure and ground state.", "The magnetic order is undecided, since the lowest states are too close to rank with confidence.", "Without a U, the gap in r²SCAN of a compound with moments on an open d shell can be several times too narrow."]}, "run_times": {"this_property": ["Our DFT code, r²SCAN single point with density of states, 2 runs (18 atoms, 4×4×4 k-mesh, 9×9×9 k-mesh for the density of states, spin-polarised): 56 to 59 s each on 16 vCPUs (AMD EPYC).", "Of these, the runs added for the analysis of the shells (methods run: r²SCAN) used 16 vCPU-minutes.", "Of these, the runs added for the analysis of the band edges (methods run: r²SCAN) used 15 vCPU-minutes.", "A calculation may also rest on runs that weren't added for it."]}}